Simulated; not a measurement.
{"property": "ideal tensile strength", "host": "SiC", "host_structure": "zinc-blende", "load": "tension along [1 1 0]", "series": ["Ideal strengths of zinc-blende SiC", "The ideal strength of zinc-blende crystals in tension along [1 1 0]"], "definition": "The crystal is stretched along [1 1 0], which is z, with its atoms and the other five stresses relaxed. The x axis is along [0 0 1]. The ideal strength is the first peak of the true stress against the engineering strain, along a path that keeps the cell's periodicity and the symmetry that the load leaves. It is an upper bound for a crystal with no defects, and real ones usually fail far below it.", "method": "r²SCAN, PBEsol and RPBE each relaxed the crystal and followed its own path, in VASP 6.6.1 (a patched build), in a cell of 2 atoms with 13,824 k-points and Gaussian smearing of 0.1 eV. All values are from plane waves to 600 eV and the PAW datasets Si and C_GW_new. Stresses were corrected for the basis's Pulay stress. An optimiser of ours relaxed whatever the load's symmetry leaves free, until what was left should change the stress by about 1% or 0.02 GPa, though a point, even the peak, can be some 6% high where the crystal is about to give way. The highest point was then nudged, within that symmetry, and relaxed again more tightly. A fall of under 2% or 0.03 GPa isn't counted as a peak. The peak is the highest calculated point, so its strain can be off by half a step, and its stress can be about 2% low. HSE06 is a single point at r²SCAN's peak, on 343 k-points. Its stress is the slope of its energy along that path, with r²SCAN's change to the finer mesh added, so it only estimates its own peak. The runs had no spin, and at the highest stress a start from parallel moments found no lower state. r²SCAN's path was tested near its highest stress, and further back if it was unstable there. The test took the phonons by finite displacements (Phonopy), at the 16 wavevectors of a supercell of 32 atoms with 108 k-points, and long waves in every direction from the elastic constants under that stress. It misses instabilities at other wavevectors, and any that has healed by that strain. Wavevectors are in the conventional cell's reciprocal vectors. Gaps are those on the k-mesh. There is no spin–orbit coupling, zero-point motion or temperature.", "known_errors": "On the cases calculated so far, the main method missed its check against published measurements, most of them taken from abstracts or at second hand: the limit in tension should be at least the strength of the best whiskers, nanowires and sheets, and was 2.4 times that at the median of 31 axes. But it was over 10% below in 5, mostly fcc metals along [1 1 0], whose measurements are themselves doubtful. Over all, the order was right in 84% of the pairs whose measurements differ by over 30%. In a sample of cases, a finer k-mesh with less smearing moved most peaks by under 1%, but several metals' by up to 7%. Where a curve pauses, the mesh can also decide whether that pause counts as the first peak, and so change the value severalfold. Single points in a second code, our DFT code, on the same structures gave most peak stresses within 2%, and all over 1 GPa within 6%. Where PBEsol's peak was estimated in the same way as HSE06's, as a test, it missed that functional's own by 1% at the median, but by over 10% in a few cases.", "peak_stress_GPa": {"r2SCAN": 57.0, "PBEsol": 53.3, "RPBE": 50.9, "HSE06": 59.3}, "agreement": "The methods span 8.4 GPa, or 15% of their mean size.", "strain_at_the_peak_percent": {"r2SCAN": 30.0, "PBEsol": 30.0, "RPBE": 30.0}, "how_the_path_ends": {"r2SCAN, PBEsol and RPBE": "The stress passes through a smooth peak."}, "earlier_instability": "In r²SCAN no tested phonon or long wave is clearly unstable at a strain of 22.5%, where the stress is 97% of its highest.", "peak_stress_over_modulus_under_this_load_r2SCAN": 0.116, "unstrained_crystal": {"space_group": "F-43m (216)", "conventional_cell_to_which_the_indices_refer": {"r2SCAN": {"a_ang": 4.355}, "PBEsol": {"a_ang": 4.359}, "RPBE": {"a_ang": 4.399}}, "modulus_under_this_load_from_the_elastic_constants_r2SCAN_GPa": 492, "the_same_from_a_parabola_through_the_path's_first_three_points_r2SCAN_GPa": 490, "structure_r2SCAN": {"cell_ang": [[2.177, -1.54, 1.54], [2.177, 1.54, 1.54], [0.0, 0.0, 3.079]], "atoms_ang": ["Si 0.000 0.000 0.000", "C 1.089 0.000 1.540"]}}, "path_r2SCAN": {"columns": ["strain_percent", "stress_GPa", "energy_meV_per_atom", "volume_change_percent", "strain_along_x_percent", "strain_along_y_percent", "the_Si–C_bond_that_stretches_most_ang", "gap_eV"], "rows": ["0.0 | 0.0 | 0.0 | 0.0 | 0.0 | 0.0 | 1.886 | 1.72", "1.0 | 4.78 | 1.5 | 0.7 | -0.4 | 0.1 | 1.894 | 1.63", "2.5 | 11.5 | 9.4 | 1.8 | -0.9 | 0.2 | 1.907 | 1.48", "5.0 | 21.4 | 35.7 | 3.5 | -1.8 | 0.3 | 1.93 | 1.21", "7.5 | 29.9 | 76.4 | 5.1 | -2.7 | 0.4 | 1.955 | 0.93", "10.0 | 36.9 | 128.9 | 6.7 | -3.6 | 0.6 | 1.98 | 0.65", "12.5 | 42.8 | 191.0 | 8.2 | -4.5 | 0.7 | 2.007 | 0.39", "15.0 | 47.4 | 260.6 | 9.6 | -5.5 | 0.8 | 2.034 | 0.15", "17.5 | 51.1 | 336.0 | 10.9 | -6.5 | 0.9 | 2.062 | 0.0", "20.0 | 53.7 | 415.3 | 12.2 | -7.5 | 1.0 | 2.091 | 0.0", "22.5 | 55.3 | 496.9 | 13.2 | -8.6 | 1.1 | 2.119 | 0.0", "25.0 | 56.3 | 579.5 | 14.0 | -9.7 | 1.1 | 2.146 | 0.0", "27.5 | 56.8 | 662.0 | 14.7 | -11.0 | 1.0 | 2.172 | 0.0", "30.0 | 57.0 | 744.1 | 15.5 | -12.1 | 1.0 | 2.201 | 0.0", "32.5 | 56.9 | 825.2 | 15.9 | -13.4 | 0.9 | 2.226 | 0.0", "35.0 | 56.4 | 904.7 | 16.5 | -14.4 | 0.8 | 2.255 | 0.0", "37.5 | 55.4 | 982.1 | 17.3 | -15.3 | 0.8 | 2.286 | 0.0"]}, "tests_of_stability_r2SCAN": {"columns": ["strain_percent", "lowest_phonon", "stiffness_of_the_softest_long_wave_GPa"], "rows": ["22.5 | 7.01 THz at q = (0.5, 0.5, 0) | 22.0"]}, "path_PBEsol_strain_percent_and_stress_GPa": "0.0 0.03; 1.0 4.46; 2.5 10.7; 5.0 19.9; 7.5 27.9; 10.0 34.5; 12.5 40.0; 15.0 44.4; 17.5 47.6; 20.0 49.7; 22.5 51.1; 25.0 52.1; 27.5 52.8; 30.0 53.3; 32.5 53.2; 35.0 52.4", "path_RPBE_strain_percent_and_stress_GPa": "0.0 0.0; 1.0 4.31; 2.5 10.3; 5.0 19.3; 7.5 26.9; 10.0 33.3; 12.5 38.5; 15.0 42.7; 17.5 45.9; 20.0 48.1; 22.5 49.4; 25.0 50.2; 27.5 50.7; 30.0 50.9; 32.5 50.7; 35.0 50.1; 37.5 48.9", "at_the_highest_stress_r2SCAN": {"space_group": "Imm2 (44)", "stresses_xx_yy_zz_yz_xz_xy_GPa_tension_positive": [-0.01, -0.02, 57.0, 0.0, 0.0, 0.0], "bonds_in_the_cell_with_their_lengths_unstrained_and_here_ang": ["2 Si–C: 1.89 to 2.20", "2 Si–C: 1.89 to 1.85"], "structure": {"cell_ang": [[1.915, -1.555, 2.002], [1.915, 1.555, 2.002], [0.0, 0.0, 4.003]], "atoms_ang": ["Si 0.022 0.000 0.000", "C 0.936 0.000 2.002"]}}, "gaps_there_on_HSE06's_mesh_eV": {"HSE06": 0.0, "r2SCAN": 0.0}, "run_times": ["r²SCAN relaxation of the crystal, in VASP (2 atoms): 84 s on 16 vCPUs (Intel Xeon).", "r²SCAN relaxations along the path, in VASP, 2 runs (2 atoms): 196 to 1,255 s each on 16 vCPUs (AMD EPYC).", "r²SCAN single point at the peak, and a trial of moments, in VASP (2 atoms): 313 s on 16 vCPUs (AMD EPYC).", "HSE06 single point at the peak, in VASP (2 atoms): 96 s on 32 vCPUs (AMD EPYC).", "r²SCAN single point at the peak, in VASP (2 atoms): 15 s on 16 vCPUs (AMD EPYC).", "r²SCAN phonons and stiffness of the unstrained crystal, in VASP (32 atoms): 985 s on 32 vCPUs (AMD EPYC).", "r²SCAN phonons and stiffness of the strained crystal, in VASP (32 atoms): 1,395 s on 32 vCPUs (Intel Xeon).", "PBEsol relaxation of the crystal, in VASP (2 atoms): 13 s on 16 vCPUs (AMD EPYC).", "PBEsol relaxations along the path, in VASP (2 atoms): 677 s on 16 vCPUs (AMD EPYC).", "RPBE relaxation of the crystal, in VASP (2 atoms): 18 s on 16 vCPUs (AMD EPYC).", "RPBE relaxations along the path, in VASP (2 atoms): 575 s on 16 vCPUs (AMD EPYC)."]}